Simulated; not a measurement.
{"series": "Local modes of C_Si–Mg_Si(-2) across hosts", "what_changes": "the host", "about": "These values are gathered from the members' own records, and the series may have further members that aren't given here. A pair of members is compared in the methods that have both. The methods disagree on it if two put it in opposite orders, each by more than any stated margin, and it's otherwise too close to tell if one is within that margin. Signs are counted likewise. A percentage is null where the mean size is within the margin. Agreement between methods doesn't show that they're right.", "quantities": [{"quantity": "the harmonic wavenumber of the highest local vibrational mode of the defect's light atoms and their neighbours, in cm⁻¹", "methods_and_checks": ["Plane-wave PAW DFT in VASP, by finite displacements, in cells of 64 to 224 sites. Each method relaxes the defect itself, on one fixed lattice. A mode counts as local only outside the host's phonon bands, so a defect with none may still vibrate faster than one whose mode lies in a gap between them. Another method's value is for the mode that is highest in r²SCAN, though it may not be that method's own highest. It's r²SCAN's value times their ratio, which may be from a smaller cell or fewer k-points. A small v is a vacancy. For modes of heavier atoms, r²SCAN passed a check against 45 measured lines in semiconductors, with none in an oxide. It found no mode for one. Its harmonic values of the rest were 2.0% off on average and 9% at worst, and its changes between defects in one host were 8% off, with the right sign in 269 of the 270 that were over 3%. HSE06 was about 2% off, and PBEsol and RPBE 3 to 4% too low."], "members": [{"member": "4H-SiC", "note": "In r²SCAN it lies in the gap between the host's phonon bands, from 627 to 740 cm⁻¹. It's mostly a motion of the atoms about the light ones.", "r²SCAN": 708.0, "PBEsol": 713.0, "RPBE": 715.0}, {"member": "α-quartz SiO₂", "note": "In r²SCAN it lies 14% above the host's phonon bands. The light atom with the largest share is C (55%), which is nearest to O at 1.27 Å and O at 1.43 Å.", "r²SCAN": 1393.0, "HSE06": 1417.0, "PBEsol": 1381.0, "RPBE": 1375.0}, {"member": "β-Si₃N₄", "note": "In r²SCAN it lies 27% above the host's phonon bands. The light atom with the largest share is C (58%), which is nearest to N at 1.32 Å and N at 1.41 Å.", "r²SCAN": 1424.0, "HSE06": 1456.0, "PBEsol": 1424.0, "RPBE": 1420.0}], "agreement": {"margin": 10.0, "all methods": {"on_each_member's_sign": {"agree": 3, "disagree": 0}, "on_each_pair's_order": {"agree": 3, "disagree": 0}}, "PBEsol against r²SCAN": {"on_each_member's_sign": {"agree": 3, "disagree": 0}, "on_each_pair's_order": {"agree": 3, "disagree": 0}, "mean_difference": -2.33, "mean_absolute_difference_as_percent_of_the_mean_size": 0.5, "mean_absolute_difference_in_changes_between_members_as_percent_of_their_mean_size": 2.4}, "RPBE against r²SCAN": {"on_each_member's_sign": {"agree": 3, "disagree": 0}, "on_each_pair's_order": {"agree": 3, "disagree": 0}, "mean_difference": -5.0, "mean_absolute_difference_as_percent_of_the_mean_size": 0.8, "mean_absolute_difference_in_changes_between_members_as_percent_of_their_mean_size": 3.5}, "HSE06 against r²SCAN": {"on_each_member's_sign": {"agree": 2, "disagree": 0}, "on_each_pair's_order": {"agree": 1, "disagree": 0}, "mean_difference": 28.0, "mean_absolute_difference_as_percent_of_the_mean_size": 2.0, "mean_absolute_difference_in_changes_between_members_as_percent_of_their_mean_size": 25.8}}}]}